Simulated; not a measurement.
{"material": "F-43m BeTe(100) on P-3m1 La₂O₂Se(01-11)", "family": "junctions of semiconductors and insulators", "design": {"substrate": "La2O2Se", "film": "BeTe", "fit": 1}, "method": "One abrupt interface between two stoichiometric slabs in vacuum, at 0 K, with the film strained to the substrate. Indices are on the axes of each space group's standard setting. Each crystal was relaxed beforehand in r²SCAN+rVV10 in VASP. The learned potential PET-MAD ranked its faces and endings, and with D3 chose the arrangement, and but for magnetic metals and some other magnets set the film's thinning and inner displacements and each slab's far face, which DFT holds as they are. r²SCAN+rVV10 in our DFT code (PAW, 480 eV, dipole correction) relaxed up to 6 Å on each side of the interface, and the same atoms of each slab alone, for up to three pairs of endings. The values are those of the pair with the highest work of separation less the cost of its two cuts, which is the potential's less what the bare slabs gain in DFT. Band edges are those of the unstrained bulk crystals in HSE06, plus any spin–orbit shift from r²SCAN in VASP, lined up by the atoms' potentials in each slab's middle, and followed to the interface along any field there.", "check_against_measurements": {"summary": "The valence offsets were compared with published measurements on 103 pairs, whatever face was measured, and the conduction offsets on 40, many of them derived from measured gaps. They were 0.91 and 0.93 eV off (root mean square). Half of the valence offsets were within 0.38 eV, but 19 missed by over 1 eV, and the worst by 3.9 eV. Sorted afterwards, those with a face that is said to be made neutral by a partly filled plane, or with a warning of a field, did no better than predicting no change, and those with a gap of over 6 eV were about 1.2 eV off. The work and the dipole are unchecked. About a fifth of the library was added after this comparison: most of its magnets, ordered alloys and semimetals, every crystal of over 24 atoms, and those with Pr, Nd or a noble gas.", "properties": {"valence offset": {"bar": "missed, with a mean error in a change of 0.92 eV, against a bar of 0.35 and 1.76 for predicting no change", "least_change_taken_as_resolved": "0.95 eV"}, "conduction offset": {"bar": "missed, with a mean error in a change of 0.70 eV, against a bar of 0.35 and 1.42 for predicting no change", "least_change_taken_as_resolved": "0.95 eV"}}}, "known_limit": "Our DFT code often warns that a k-mesh, which is shifted off Γ, lacks the crystal's symmetry. For 107 bulk crystals with that warning, the HSE06 gaps were within 0.1 eV of VASP's. Its effect on the slabs is untested.", "warnings": ["Nothing tests how far the two crystals would react in time, or whether this interface could be grown. Other faces, endings or oxygen contents can give very different values."], "caution": "Some of these results are doubtful; see the notes after them.", "substrate": {"formula": "La2O2Se", "space_group": "P-3m1", "lattice_lengths_A": [4.074, 4.074, 7.153], "face": "(01-11)", "cells_in_the_ending": 1, "outer_planes_before_relaxing": "O, La₂Se at 0.9 Å, O at 1.8 Å", "on_the_relaxed_bare_face": "each element's outermost atom lies at a depth of 0.0 Å for O, 0.5 Å for Se and 0.5 Å for La", "hse06_gap_eV": 3.26, "r2scan_rvv10_gap_without_spin_orbit_coupling_eV": 2.71, "spin_orbit_coupling_included": true, "bare_ionisation_energy_eV": 5.08, "bare_electron_affinity_eV": 1.82}, "film": {"formula": "BeTe", "space_group": "F-43m", "lattice_lengths_A": [5.645, 5.645, 5.645], "face": "(100)", "cells_in_the_ending": 2, "outer_planes_before_relaxing": "Be, Te₂ at 1.4 Å, Be₂ at 2.8 Å", "on_the_relaxed_bare_face": "each element's outermost atom lies at a depth of 0.0 Å for Be and 0.1 Å for Te", "note": "The lattice lengths are the unstrained crystal's, and the bare levels the strained film's.", "hse06_gap_eV": 2.38, "r2scan_rvv10_gap_without_spin_orbit_coupling_eV": 2.3, "spin_orbit_coupling_included": true, "bare_ionisation_energy_eV": 5.47, "bare_electron_affinity_eV": 3.09}, "fit": "8 cells of BeTe(100) on 4 of La₂O₂Se(01-11), with [011] along [2-1-10], in 130.0 Å² and 232 atoms; the film is strained by +2.1% and −0.1% in the plane and −0.8% along its normal", "values": {"valence_offset_eV": 1.43, "conduction_offset_eV": 0.56, "work_of_separation_J_per_m2": 1.2, "shortest_distance_across_A": 1.51, "interface_dipole_eV": 1.82, "alignment": "staggered (type II), with the lower conduction edge in La₂O₂Se and the higher valence edge in BeTe"}, "standard_errors": {}, "definitions": {"valence_offset_eV": "The film's valence edge less the substrate's.", "conduction_offset_eV": "The film's conduction edge less the substrate's.", "work_of_separation_J_per_m2": "The energy to part the interface into two relaxed slabs, with the film still strained.", "shortest_distance_across_A": "The shortest distance between an atom of the substrate and one of the film.", "interface_dipole_eV": "How far joining raises the film's levels against the substrate's, from where a common vacuum level puts them."}, "search": ["the learned potential PET-MAD, with D3's dispersion, relaxed 32 placings of 2 pairs of endings, and has a work of separation of 1.27 J/m² for this one", "La₂O₂Se ends, before relaxing and in one cell of its face, in O, La₂Se at 0.9 Å, O at 1.8 Å", "BeTe(100) is made neutral by a partly filled outer plane, and ends, before relaxing and in 2 cells of its face, in Be, Te₂ at 1.4 Å, Be₂ at 2.8 Å"], "other_endings": ["in the same DFT with BeTe ending in Te, Be₂ at 1.4 Å, Te₂ at 2.8 Å, which ranks 1.07 J/m² behind: valence offset −1.02 eV, conduction offset −1.90 eV, dipole +0.33 eV and work of separation 0.21 J/m², with a bare ionisation energy of 6.43 eV for BeTe and Te–O nearest across (its joined cell's furthest atom, of Be, moved 0.65 Å)"], "bonding": "shortest distance across 1.51 Å (Be–O, the film's atom first); contacts within 1.17 times their covalent radii and 0.7 Å of both atoms' shortest: Be–O 1.5 per nm² at 1.51 Å, Be–Se 1.5 per nm² at 2.17 Å, Te–La 6.2 per nm² at 3.37–3.47 Å", "structure": {"cell_A": [[-8.148, 0.0, 0.0], [0.0, -15.951, 0.0], [0.0, 0.0, 50.4]], "symbols": "O La Se La O O La Se La O O La Se La O O La Se La O O La Se La O O La Se La O O La Se La O O La Se La O O La Se La O O La Se La O O La Se La O O La Se La O O La Se La O O La Se La O O La Se La O O La Se La O O La Se La O O La Se La O O La Se La O O La Se La O O La Se La O O La Se La O O La Se La O O La Se La O Be Te Te Be Be Te Te Be Be Te Te Be Be Te Te Be Be Te Te Be Be Te Te Be Be Te Te Be Be Te Te Be Be Te Te Be Be Te Te Be Be Te Te Be Be Te Te Be Be Te Te Be Be Te Te Be Be Te Te Be Be Te Te Be Be Te Te Be Be Te Te Be Be Te Te Be Be Te Te Be Be Te Te Be Be Te Te Be Be Te Te Be Be Te Te Be Be Te Te Be Be Te Te Be Be Te Te Be Be Te Te Be", "substrate_atoms": 120, "positions_from_the_learned_potential_A": [[-2.04, -4.68, 6.94], [-4.08, -5.74, 7.47], [-4.08, -0.22, 7.43], [-2.04, -2.57, 7.85], [-4.07, -3.59, 8.62], [-4.08, -6.26, 9.81], [-2.04, -7.34, 10.57], [-2.04, -1.72, 10.76], [-4.07, -4.11, 10.93], [-2.04, -5.19, 11.65], [-2.04, -7.81, 12.98], [-2.04, -0.92, 13.75], [-4.07, -3.29, 13.9], [-2.04, -5.66, 14.04], [-4.07, -6.75, 14.81], [-2.04, -1.4, 16.14], [-4.07, -2.49, 16.92], [-2.04, -4.85, 17.06], [-4.07, -7.22, 17.2], [-4.07, -0.33, 17.98], [-4.08, -2.94, 19.29], [-2.03, -4.03, 20.06], [-4.06, -6.37, 20.22], [-4.06, -0.8, 20.34], [-2.06, -1.87, 21.13], [-1.95, -4.53, 22.42], [-4.11, -5.45, 23.14], [-6.01, -7.91, 23.33], [-2.06, -2.37, 23.5], [-4.14, -3.25, 23.67], [-0.0, -12.65, 6.94], [-2.04, -13.71, 7.47], [-2.04, -8.2, 7.43], [-0.0, -10.55, 7.85], [-2.04, -11.57, 8.62], [-2.04, -14.23, 9.81], [-0.0, -15.32, 10.57], [-0.0, -9.7, 10.76], [-2.04, -12.09, 10.93], [-8.15, -13.16, 11.65], [-0.0, -15.79, 12.98], [-8.15, -8.9, 13.75], [-2.04, -11.27, 13.9], [-0.0, -13.64, 14.04], [-2.04, -14.72, 14.81], [-0.0, -9.38, 16.14], [-2.04, -10.46, 16.92], [-8.15, -12.83, 17.06], [-2.04, -15.2, 17.2], [-2.04, -8.31, 17.98], [-2.03, -10.92, 19.29], [-8.13, -11.99, 20.03], [-2.05, -14.34, 20.23], [-2.05, -8.78, 20.34], [-0.01, -9.8, 21.1], [-8.01, -12.46, 22.38], [-2.0, -13.43, 23.15], [-4.06, -15.84, 23.5], [-8.12, -10.24, 23.42], [-1.97, -11.23, 23.68], [-6.11, -4.68, 6.94], [-0.01, -5.74, 7.47], [-0.0, -0.22, 7.43], [-6.11, -2.57, 7.85], [-0.0, -3.59, 8.62], [-0.0, -6.26, 9.81], [-6.11, -7.34, 10.57], [-6.11, -1.72, 10.76], [-0.0, -4.11, 10.93], [-6.11, -5.19, 11.65], [-6.11, -7.81, 12.98], [-6.11, -0.92, 13.75], [-8.15, -3.29, 13.9], [-6.11, -5.66, 14.04], [-8.15, -6.75, 14.81], [-6.11, -1.4, 16.14], [-8.15, -2.49, 16.92], [-6.11, -4.85, 17.06], [-0.0, -7.22, 17.2], [-8.15, -0.33, 17.98], [-0.01, -2.94, 19.31], [-6.14, -4.01, 20.04], [-0.01, -6.41, 20.23], [-0.03, -0.77, 20.37], [-6.1, -1.83, 21.1], [-6.25, -4.48, 22.38], [-8.11, -5.61, 23.21], [-2.05, -7.86, 23.5], [-6.14, -2.26, 23.43], [-0.02, -3.45, 24.3], [-4.08, -12.65, 6.94], [-6.12, -13.71, 7.47], [-6.11, -8.2, 7.43], [-4.08, -10.55, 7.85], [-6.11, -11.57, 8.62], [-6.11, -14.23, 9.81], [-4.08, -15.32, 10.57], [-4.08, -9.7, 10.76], [-6.11, -12.09, 10.93], [-4.07, -13.16, 11.65], [-4.07, -15.79, 12.98], [-4.07, -8.9, 13.75], [-6.11, -11.27, 13.9], [-4.07, -13.64, 14.04], [-6.11, -14.72, 14.81], [-4.07, -9.38, 16.14], [-6.11, -10.46, 16.92], [-4.07, -12.83, 17.06], [-6.11, -15.2, 17.2], [-6.11, -8.31, 17.98], [-6.1, -10.92, 19.31], [-4.09, -12.0, 20.06], [-6.1, -14.38, 20.23], [-6.08, -8.74, 20.37], [-4.04, -9.85, 21.13], [-4.16, -12.51, 22.43], [-6.15, -13.59, 23.21], [-0.1, -15.89, 23.33], [-4.06, -10.35, 23.5], [-6.09, -11.43, 24.3], [-5.11, -13.61, 43.32], [-2.89, -13.62, 43.46], [-3.25, -1.65, 43.45], [-3.07, -11.63, 41.98], [-3.07, -15.61, 41.98], [-5.1, -15.6, 40.56], [-1.03, -15.62, 40.56], [-5.1, -13.62, 39.16], [-1.03, -13.62, 39.16], [-3.07, -13.62, 37.77], [-3.07, -1.65, 37.77], [-7.14, -15.61, 36.36], [-3.07, -15.61, 36.36], [-5.1, -15.61, 34.97], [-1.03, -15.61, 34.97], [-5.1, -13.62, 33.56], [-1.03, -13.62, 33.56], [-3.07, -13.62, 32.17], [-3.07, -1.65, 32.17], [-7.1, -15.6, 30.76], [-3.03, -15.6, 30.77], [-5.05, -15.6, 29.39], [-1.0, -15.57, 29.39], [-0.93, -1.61, 28.03], [-1.01, -13.61, 27.91], [-3.05, -13.53, 26.45], [-2.96, -1.75, 26.68], [-3.34, -15.7, 25.54], [-5.11, -5.63, 43.32], [-2.89, -5.64, 43.46], [-3.25, -9.63, 43.45], [-3.07, -3.65, 41.98], [-3.07, -7.63, 41.98], [-5.1, -7.63, 40.56], [-1.03, -7.64, 40.56], [-5.1, -5.64, 39.16], [-1.03, -5.64, 39.16], [-3.07, -5.64, 37.77], [-3.07, -9.63, 37.77], [-7.14, -7.64, 36.36], [-3.07, -7.64, 36.36], [-5.1, -7.63, 34.97], [-1.03, -7.63, 34.97], [-5.1, -5.64, 33.56], [-1.03, -5.64, 33.56], [-3.07, -5.64, 32.17], [-3.07, -9.63, 32.17], [-7.17, -7.62, 30.76], [-3.09, -7.62, 30.77], [-5.13, -7.59, 29.4], [-1.08, -7.62, 29.39], [-1.08, -9.67, 28.04], [-1.04, -5.64, 27.93], [-3.08, -5.56, 26.45], [-3.16, -9.72, 26.69], [-2.78, -7.72, 25.54], [-1.03, -1.64, 43.32], [-6.96, -1.66, 43.46], [-7.33, -5.64, 43.45], [-7.14, -15.61, 41.98], [-7.14, -3.64, 41.98], [-1.03, -3.64, 40.56], [-5.1, -3.66, 40.56], [-1.03, -1.65, 39.16], [-5.1, -1.65, 39.16], [-7.14, -1.65, 37.77], [-7.14, -5.64, 37.77], [-3.07, -3.65, 36.36], [-7.14, -3.65, 36.36], [-1.03, -3.65, 34.97], [-5.1, -3.65, 34.97], [-1.03, -1.65, 33.56], [-5.1, -1.65, 33.56], [-7.14, -1.65, 32.17], [-7.14, -5.64, 32.17], [-3.05, -3.66, 30.76], [-7.12, -3.66, 30.76], [-1.01, -3.66, 29.39], [-5.08, -3.69, 29.39], [-5.11, -5.64, 27.91], [-5.04, -1.69, 28.04], [-7.02, -1.5, 26.67], [-7.17, -5.72, 26.52], [-7.71, -3.56, 25.72], [-1.03, -9.62, 43.32], [-6.96, -9.63, 43.46], [-7.33, -13.62, 43.45], [-7.14, -7.64, 41.98], [-7.14, -11.62, 41.98], [-1.03, -11.61, 40.56], [-5.1, -11.63, 40.56], [-1.03, -9.63, 39.16], [-5.1, -9.63, 39.16], [-7.14, -9.63, 37.77], [-7.14, -13.62, 37.77], [-3.07, -11.62, 36.36], [-7.14, -11.62, 36.36], [-1.03, -11.62, 34.97], [-5.1, -11.62, 34.97], [-1.03, -9.63, 33.56], [-5.1, -9.63, 33.56], [-7.14, -9.63, 32.17], [-7.14, -13.62, 32.17], [-3.08, -11.63, 30.76], [-7.15, -11.63, 30.76], [-1.05, -11.66, 29.39], [-5.12, -11.63, 29.39], [-5.09, -13.62, 27.93], [-5.2, -9.59, 28.03], [-7.26, -9.48, 26.67], [-7.1, -13.7, 26.51], [-6.56, -11.53, 25.72]], "relaxed_positions_A": [[-2.04, -4.68, 6.94], [-4.08, -5.74, 7.47], [-4.08, -0.22, 7.43], [-2.04, -2.57, 7.85], [-4.07, -3.59, 8.62], [-4.08, -6.26, 9.81], [-2.04, -7.34, 10.57], [-2.04, -1.72, 10.76], [-4.07, -4.11, 10.93], [-2.04, -5.19, 11.65], [-2.04, -7.81, 12.98], [-2.04, -0.92, 13.75], [-4.07, -3.29, 13.9], [-2.04, -5.66, 14.04], [-4.07, -6.75, 14.81], [-2.04, -1.4, 16.14], [-4.07, -2.49, 16.92], [-2.04, -4.85, 17.06], [-4.07, -7.22, 17.2], [-4.07, -0.33, 17.98], [-4.08, -2.95, 19.29], [-2.03, -4.04, 20.08], [-4.06, -6.39, 20.23], [-4.07, -0.83, 20.36], [-2.06, -1.89, 21.13], [-1.95, -4.57, 22.44], [-4.11, -5.5, 23.18], [-6.02, -7.95, 23.35], [-2.06, -2.41, 23.53], [-4.14, -3.31, 23.68], [-0.0, -12.65, 6.94], [-2.04, -13.71, 7.47], [-2.04, -8.2, 7.43], [-0.0, -10.55, 7.85], [-2.04, -11.57, 8.62], [-2.04, -14.23, 9.81], [-0.0, -15.32, 10.57], [-0.0, -9.7, 10.76], [-2.04, -12.09, 10.93], [-8.15, -13.16, 11.65], [0.0, -15.79, 12.98], [-8.15, -8.9, 13.75], [-2.04, -11.27, 13.9], [0.0, -13.64, 14.04], [-2.04, -14.72, 14.81], [0.0, -9.38, 16.14], [-2.04, -10.46, 16.92], [-8.15, -12.83, 17.06], [-2.04, -15.2, 17.2], [-2.04, -8.31, 17.98], [-2.03, -10.93, 19.29], [-8.12, -12.01, 20.07], [-2.05, -14.36, 20.23], [-2.04, -8.8, 20.36], [-0.0, -9.83, 21.13], [-8.0, -12.49, 22.41], [-2.0, -13.48, 23.18], [-4.06, -15.88, 23.53], [-8.12, -10.28, 23.48], [-1.97, -11.28, 23.68], [-6.11, -4.68, 6.94], [-0.01, -5.74, 7.47], [-0.0, -0.22, 7.43], [-6.11, -2.57, 7.85], [-0.0, -3.59, 8.62], [-0.0, -6.26, 9.81], [-6.11, -7.34, 10.57], [-6.11, -1.72, 10.76], [-0.0, -4.11, 10.93], [-6.11, -5.19, 11.65], [-6.11, -7.81, 12.98], [-6.11, -0.92, 13.75], [-8.15, -3.29, 13.9], [-6.11, -5.66, 14.04], [-8.15, -6.75, 14.81], [-6.11, -1.4, 16.14], [-8.15, -2.49, 16.92], [-6.11, -4.85, 17.06], [0.0, -7.22, 17.2], [-8.15, -0.33, 17.98], [-0.0, -2.96, 19.3], [-6.14, -4.04, 20.07], [-0.01, -6.43, 20.23], [-0.02, -0.78, 20.38], [-6.11, -1.85, 21.13], [-6.26, -4.52, 22.41], [-8.12, -5.64, 23.25], [-2.06, -7.91, 23.53], [-6.14, -2.3, 23.48], [-0.03, -3.49, 24.35], [-4.08, -12.65, 6.94], [-6.12, -13.71, 7.47], [-6.11, -8.2, 7.43], [-4.08, -10.55, 7.85], [-6.11, -11.57, 8.62], [-6.11, -14.23, 9.81], [-4.08, -15.32, 10.57], [-4.08, -9.7, 10.76], [-6.11, -12.09, 10.93], [-4.07, -13.16, 11.65], [-4.07, -15.79, 12.98], [-4.07, -8.9, 13.75], [-6.11, -11.27, 13.9], [-4.07, -13.64, 14.04], [-6.11, -14.72, 14.81], [-4.07, -9.38, 16.14], [-6.11, -10.46, 16.92], [-4.07, -12.83, 17.06], [-6.11, -15.2, 17.2], [-6.11, -8.31, 17.98], [-6.11, -10.93, 19.3], [-4.09, -12.02, 20.08], [-6.1, -14.4, 20.23], [-6.09, -8.76, 20.38], [-4.05, -9.86, 21.13], [-4.17, -12.54, 22.44], [-6.15, -13.62, 23.25], [-0.09, -15.92, 23.35], [-4.05, -10.39, 23.53], [-6.08, -11.47, 24.35], [-5.1, -13.63, 43.38], [-2.88, -13.64, 43.52], [-3.25, -1.68, 43.52], [-3.06, -11.65, 42.05], [-3.06, -15.63, 42.05], [-5.1, -15.62, 40.63], [-1.02, -15.64, 40.63], [-5.1, -13.64, 39.23], [-1.02, -13.64, 39.23], [-3.06, -13.64, 37.84], [-3.06, -1.68, 37.84], [-7.14, -15.63, 36.43], [-3.06, -15.63, 36.43], [-5.1, -15.63, 35.04], [-1.02, -15.63, 35.04], [-5.1, -13.64, 33.63], [-1.02, -13.64, 33.63], [-3.06, -13.64, 32.24], [-3.06, -1.68, 32.24], [-7.11, -15.62, 30.82], [-3.03, -15.62, 30.83], [-5.05, -15.63, 29.44], [-0.99, -15.6, 29.45], [-0.93, -1.63, 28.08], [-1.02, -13.64, 27.97], [-3.06, -13.59, 26.49], [-2.95, -1.79, 26.72], [-3.38, -15.74, 25.59], [-5.1, -5.66, 43.38], [-2.88, -5.67, 43.52], [-3.25, -9.65, 43.52], [-3.06, -3.68, 42.05], [-3.06, -7.66, 42.05], [-5.1, -7.65, 40.63], [-1.02, -7.67, 40.63], [-5.1, -5.67, 39.23], [-1.02, -5.67, 39.23], [-3.06, -5.66, 37.84], [-3.06, -9.65, 37.84], [-7.14, -7.66, 36.43], [-3.06, -7.66, 36.43], [-5.1, -7.66, 35.04], [-1.02, -7.66, 35.04], [-5.1, -5.67, 33.63], [-1.02, -5.67, 33.63], [-3.06, -5.66, 32.24], [-3.06, -9.65, 32.24], [-7.16, -7.65, 30.82], [-3.09, -7.65, 30.83], [-5.13, -7.62, 29.45], [-1.07, -7.65, 29.45], [-1.07, -9.69, 28.1], [-1.02, -5.67, 28.0], [-3.06, -5.62, 26.49], [-3.17, -9.76, 26.72], [-2.74, -7.77, 25.59], [-1.03, -1.67, 43.38], [-6.96, -1.68, 43.52], [-7.32, -5.67, 43.52], [-7.14, -15.64, 42.05], [-7.14, -3.67, 42.05], [-1.02, -3.66, 40.63], [-5.1, -3.68, 40.63], [-1.02, -1.68, 39.23], [-5.1, -1.68, 39.23], [-7.13, -1.68, 37.84], [-7.13, -5.66, 37.84], [-3.06, -3.67, 36.43], [-7.14, -3.67, 36.43], [-1.02, -3.67, 35.04], [-5.1, -3.67, 35.04], [-1.02, -1.68, 33.63], [-5.1, -1.68, 33.63], [-7.13, -1.68, 32.24], [-7.13, -5.66, 32.24], [-3.04, -3.68, 30.83], [-7.12, -3.68, 30.82], [-1.01, -3.68, 29.43], [-5.07, -3.71, 29.45], [-5.1, -5.67, 27.97], [-5.05, -1.72, 28.1], [-7.01, -1.55, 26.71], [-7.16, -5.76, 26.57], [-7.72, -3.6, 25.78], [-1.03, -9.64, 43.38], [-6.96, -9.65, 43.52], [-7.32, -13.64, 43.52], [-7.14, -7.66, 42.05], [-7.14, -11.64, 42.05], [-1.02, -11.64, 40.63], [-5.1, -11.66, 40.63], [-1.02, -9.65, 39.23], [-5.1, -9.65, 39.23], [-7.13, -9.65, 37.84], [-7.13, -13.64, 37.84], [-3.06, -11.65, 36.43], [-7.14, -11.65, 36.43], [-1.02, -11.65, 35.04], [-5.1, -11.65, 35.04], [-1.02, -9.65, 33.63], [-5.1, -9.65, 33.63], [-7.13, -9.65, 32.24], [-7.13, -13.64, 32.24], [-3.08, -11.65, 30.83], [-7.15, -11.66, 30.82], [-1.05, -11.69, 29.45], [-5.12, -11.66, 29.43], [-5.1, -13.65, 28.0], [-5.19, -9.61, 28.08], [-7.26, -9.52, 26.71], [-7.11, -13.73, 26.56], [-6.55, -11.58, 25.78]], "largest_force_eV_per_A": 0.064}, "notes_on_the_results": {"warnings": ["BeTe's bare levels, and so the dipole, are those of its partly filled plane, and may be far from a real surface's. So may the line-up, where the crystals hardly bond.", "Alone, the slab of BeTe has rearranged, moving an atom of Be by 2.0 Å. Its bare levels are that slab's, and the work is measured against it."]}, "run_times": ["structure search with the learned potential PET-MAD and D3 (232 atoms): 446 s on 16 vCPUs (AMD EPYC).", "r²SCAN+rVV10 potentials and edges of a bulk crystal in our DFT code, 2 runs (2 to 5 atoms): 4 to 5 s each on 16 vCPUs (AMD EPYC).", "HSE06 band edges of a bulk crystal in our DFT code, 2 runs (2 to 5 atoms): 6 to 7 s each on 16 vCPUs (AMD EPYC, Intel Xeon).", "r²SCAN+rVV10 relaxation of a slab in our DFT code, 5 runs (112 to 232 atoms): 162 to 4,020 s each on 16 vCPUs (Intel Xeon).", "r²SCAN+rVV10 single point of a slab in our DFT code, 5 runs (112 to 232 atoms): 155 to 951 s each on 16 vCPUs (Intel Xeon)."]}